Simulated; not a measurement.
{"material": "Amm2 BaTiO₃(010) on F-43m ZnS(100)", "family": "junctions of semiconductors and insulators", "design": {"substrate": "ZnS", "film": "BaTiO3 Amm2", "fit": 1}, "method": "One abrupt interface between two stoichiometric slabs in vacuum, at 0 K, with the film strained to the substrate. Indices are on the axes of each space group's standard setting. Each crystal was relaxed beforehand in r²SCAN+rVV10 in VASP. The learned potential PET-MAD ranked its faces and endings, and with D3 chose the arrangement, and but for magnetic metals and some other magnets set the film's thinning and inner displacements and each slab's far face, which DFT holds as they are. r²SCAN+rVV10 in our DFT code (PAW, 480 eV, dipole correction) relaxed up to 6 Å on each side of the interface, and the same atoms of each slab alone, for up to three pairs of endings. The values are those of the pair with the highest work of separation less the cost of its two cuts, which is the potential's less what the bare slabs gain in DFT. Band edges are those of the unstrained bulk crystals in HSE06, plus any spin–orbit shift from r²SCAN in VASP, lined up by the atoms' potentials in each slab's middle, and followed to the interface along any field there.", "check_against_measurements": {"summary": "The valence offsets were compared with published measurements on 103 pairs, whatever face was measured, and the conduction offsets on 40, many of them derived from measured gaps. They were 0.91 and 0.93 eV off (root mean square). Half of the valence offsets were within 0.38 eV, but 19 missed by over 1 eV, and the worst by 3.9 eV. Sorted afterwards, those with a face that is said to be made neutral by a partly filled plane, or with a warning of a field, did no better than predicting no change, and those with a gap of over 6 eV were about 1.2 eV off. The work and the dipole are unchecked. About a fifth of the library was added after this comparison: most of its magnets, ordered alloys and semimetals, every crystal of over 24 atoms, and those with Pr, Nd or a noble gas.", "properties": {"valence offset": {"bar": "missed, with a mean error in a change of 0.92 eV, against a bar of 0.35 and 1.76 for predicting no change", "least_change_taken_as_resolved": "0.95 eV"}, "conduction offset": {"bar": "missed, with a mean error in a change of 0.70 eV, against a bar of 0.35 and 1.42 for predicting no change", "least_change_taken_as_resolved": "0.95 eV"}}}, "known_limit": "Our DFT code often warns that a k-mesh, which is shifted off Γ, lacks the crystal's symmetry. For 107 bulk crystals with that warning, the HSE06 gaps were within 0.1 eV of VASP's. Its effect on the slabs is untested.", "warnings": ["Nothing tests how far the two crystals would react in time, or whether this interface could be grown. Other faces, endings or oxygen contents can give very different values."], "caution": "Some of these results are doubtful; see the notes after them.", "substrate": {"formula": "ZnS", "space_group": "F-43m", "lattice_lengths_A": [5.37, 5.37, 5.37], "face": "(100)", "cells_in_the_ending": 2, "outer_planes_before_relaxing": "S, Zn₂ at 1.3 Å, S₂ at 2.7 Å", "on_the_relaxed_bare_face": "each element's outermost atom lies at a depth of 0.0 Å for S and 1.6 Å for Zn", "hse06_gap_eV": 3.4, "r2scan_rvv10_gap_without_spin_orbit_coupling_eV": 2.7, "spin_orbit_coupling_included": true, "bare_ionisation_energy_eV": 8.09, "bare_electron_affinity_eV": 4.68}, "film": {"formula": "BaTiO3", "space_group": "Amm2", "lattice_lengths_A": [3.972, 5.668, 5.683], "face": "(010)", "cells_in_the_ending": 1, "outer_planes_before_relaxing": "O, BaTiO at 1.4 Å, O₂ at 2.8 Å (the cut goes through a plane of O₂, and leaves it partly filled, with O)", "on_the_relaxed_bare_face": "each element's outermost atom lies at a depth of 0.0 Å for O, 1.1 Å for Ba and 1.2 Å for Ti", "note": "The lattice lengths are the unstrained crystal's, and the bare levels the strained film's.", "hse06_gap_eV": 3.52, "r2scan_rvv10_gap_without_spin_orbit_coupling_eV": 2.44, "spin_orbit_coupling_included": true, "bare_ionisation_energy_eV": 7.17, "bare_electron_affinity_eV": 3.66}, "fit": "4 cells of BaTiO₃(010) on 6 of ZnS(100), with [100] along [01-1], in 86.5 Å² and 224 atoms; the film is strained by +0.2% and −4.4% in the plane and +2.3% along its normal", "values": {"valence_offset_eV": -1.1, "conduction_offset_eV": -0.99, "work_of_separation_J_per_m2": 1.26, "shortest_distance_across_A": 1.91, "interface_dipole_eV": -2.01, "alignment": "staggered (type II), with the lower conduction edge in BaTiO₃ and the higher valence edge in ZnS"}, "standard_errors": {}, "definitions": {"valence_offset_eV": "The film's valence edge less the substrate's.", "conduction_offset_eV": "The film's conduction edge less the substrate's.", "work_of_separation_J_per_m2": "The energy to part the interface into two relaxed slabs, with the film still strained.", "shortest_distance_across_A": "The shortest distance between an atom of the substrate and one of the film.", "interface_dipole_eV": "How far joining raises the film's levels against the substrate's, from where a common vacuum level puts them."}, "search": ["the learned potential PET-MAD, with D3's dispersion, relaxed 32 placings of 2 pairs of endings, and has a work of separation of 1.21 J/m² for this one", "ZnS(100) is made neutral by a partly filled outer plane, and ends, before relaxing and in 2 cells of its face, in S, Zn₂ at 1.3 Å, S₂ at 2.7 Å", "BaTiO₃ ends, before relaxing and in one cell of its face, in O, BaTiO at 1.4 Å, O₂ at 2.8 Å (the cut goes through a plane of O₂, and leaves it partly filled, with O)"], "other_endings": ["in the same DFT with ZnS ending in Zn, S₂ at 1.3 Å, Zn₂ at 2.7 Å, which ranks 0.22 J/m² behind: valence offset −2.00 eV, conduction offset −1.88 eV, dipole −1.11 eV and work of separation 0.74 J/m², with a bare ionisation energy of 6.29 eV for ZnS and O–Zn nearest across (its joined cell's furthest atom, of Zn, moved 1.04 Å)"], "bonding": "shortest distance across 1.91 Å (O–Zn, the film's atom first); contacts within 1.17 times their covalent radii and 0.7 Å of both atoms' shortest: O–Zn 5.8 per nm² at 1.91–2.07 Å, Ti–S 3.5 per nm² at 2.52–2.86 Å, Ba–S 6.9 per nm² at 2.92–3.22 Å", "structure": {"cell_A": [[0.0, 7.595, 0.0], [-11.392, -3.798, 0.0], [0.0, 0.0, 53.76]], "symbols": "S Zn Zn S S Zn Zn S S Zn Zn S S Zn Zn S S Zn Zn S S Zn Zn S S Zn Zn S S Zn Zn S S Zn Zn S S Zn Zn S S Zn Zn S S Zn Zn S S Zn Zn S S Zn Zn S S Zn Zn S S Zn Zn S S Zn Zn S S Zn Zn S S Zn Zn S S Zn Zn S S Zn Zn S O Ba Ti O O O Ba Ti O O O Ba Ti O O O Ba Ti O O O Ba Ti O O O Ba Ti O O O Ba Ti O O O Ba Ti O O O Ba Ti O O O Ba Ti O O O Ba Ti O O O Ba Ti O O O Ba Ti O O O Ba Ti O O O Ba Ti O O O Ba Ti O O O Ba Ti O O O Ba Ti O O O Ba Ti O O O Ba Ti O O O Ba Ti O O O Ba Ti O O O Ba Ti O O O Ba Ti O O O Ba Ti O O O Ba Ti O O O Ba Ti O O O Ba Ti O O", "substrate_atoms": 84, "positions_from_the_learned_potential_A": [[-7.6, 1.9, 7.14], [-7.6, 0.45, 8.75], [-7.6, 3.35, 8.74], [-5.7, 3.8, 10.01], [-9.5, 3.8, 10.01], [-5.67, 1.9, 11.36], [-9.52, 1.9, 11.36], [-7.6, 1.9, 12.69], [-7.6, -1.9, 12.72], [-11.39, 3.8, 14.04], [-7.6, 3.8, 14.04], [-5.7, 3.8, 15.39], [-9.49, 3.8, 15.39], [-5.7, 1.9, 16.73], [-9.49, 1.9, 16.73], [-7.6, 1.9, 18.07], [-7.6, -1.9, 18.07], [0.0, 0.0, 19.41], [-7.6, 3.8, 19.41], [-5.73, 3.8, 20.75], [-9.48, 3.77, 20.84], [-9.51, -1.92, 22.23], [-9.49, 1.87, 22.25], [-7.57, 1.81, 23.64], [-7.58, -1.91, 23.61], [-7.02, -0.08, 25.01], [-7.87, 3.76, 24.94], [-9.94, 3.76, 25.97], [-0.0, 1.9, 7.14], [-0.0, 0.45, 8.75], [-0.0, 3.35, 8.74], [-9.5, 0.0, 10.01], [-1.9, 3.8, 10.01], [-9.47, -1.9, 11.36], [-1.93, 1.9, 11.36], [-0.0, 1.9, 12.69], [-0.0, 5.7, 12.72], [-3.8, 3.8, 14.04], [0.0, 3.8, 14.04], [-9.49, 0.0, 15.39], [-1.9, 3.8, 15.39], [-9.49, -1.9, 16.73], [-1.9, 1.9, 16.73], [0.0, 1.9, 18.07], [0.0, 5.7, 18.07], [-3.8, 3.8, 19.41], [0.0, 3.8, 19.41], [-9.5, -0.02, 20.83], [-1.88, 3.8, 20.67], [-1.74, 5.67, 21.97], [-1.76, 1.94, 21.99], [-0.08, 1.89, 23.52], [-0.07, 5.65, 23.53], [-0.47, -0.03, 24.89], [-0.04, 3.76, 24.97], [-2.11, 3.71, 26.04], [-3.8, 5.7, 7.14], [-3.8, 4.25, 8.75], [-3.8, -0.45, 8.74], [-1.9, 0.0, 10.01], [-5.7, 0.0, 10.01], [-1.88, 5.7, 11.36], [-5.72, -1.9, 11.36], [-3.8, 5.7, 12.69], [-3.8, 1.9, 12.72], [-7.6, -0.0, 14.04], [-3.8, 0.0, 14.04], [-1.9, 0.0, 15.39], [-5.7, 0.0, 15.39], [-1.9, 5.7, 16.73], [-5.7, -1.9, 16.73], [-3.8, 5.7, 18.07], [-3.8, 1.9, 18.07], [-7.6, 0.0, 19.41], [-3.8, 0.0, 19.41], [-1.88, 0.01, 20.73], [-5.72, 0.01, 20.76], [-5.87, 1.91, 22.09], [-5.85, -1.91, 22.08], [-3.75, 5.74, 23.12], [-3.78, 2.01, 23.16], [-3.42, 3.91, 24.34], [-3.68, 0.1, 24.28], [-4.89, -0.27, 26.0], [-1.86, 3.73, 46.62], [-3.28, 5.63, 45.52], [-0.65, 3.73, 45.38], [-0.18, 5.63, 45.51], [-1.77, 3.73, 43.96], [-10.26, -0.07, 43.97], [-0.42, 5.63, 42.5], [-9.07, -0.06, 42.55], [-3.14, 5.63, 42.53], [-10.29, -0.07, 41.13], [-1.74, 3.73, 41.04], [-3.28, 5.64, 39.63], [-0.52, 3.75, 39.63], [-0.3, 5.64, 39.63], [-1.74, 3.73, 38.23], [-10.29, -0.07, 38.14], [-0.43, 5.64, 36.73], [-9.07, -0.04, 36.73], [-3.15, 5.64, 36.73], [-10.29, -0.07, 35.33], [-1.74, 3.73, 35.24], [-3.28, 5.64, 33.83], [-0.52, 3.75, 33.84], [-0.3, 5.64, 33.84], [-1.74, 3.74, 32.44], [-10.3, -0.06, 32.33], [-0.44, 5.65, 30.93], [-9.02, -0.05, 30.98], [-3.14, 5.65, 30.95], [-10.31, -0.05, 29.51], [-1.82, 3.74, 29.43], [-3.23, 5.68, 28.05], [-0.25, 3.74, 28.12], [-0.33, 5.66, 28.14], [-10.52, -0.05, 26.66], [-7.56, -0.06, 46.62], [-8.97, 1.84, 45.52], [-6.35, -0.06, 45.38], [-5.88, 1.83, 45.51], [-7.47, -0.07, 43.96], [-4.56, -0.07, 43.97], [-6.11, 1.83, 42.5], [-3.38, -0.06, 42.55], [-8.84, 1.83, 42.53], [-4.59, -0.07, 41.13], [-7.44, -0.07, 41.04], [-8.97, 1.84, 39.63], [-6.22, -0.04, 39.63], [-6.0, 1.84, 39.63], [-7.44, -0.07, 38.23], [-4.59, -0.07, 38.14], [-6.13, 1.84, 36.73], [-3.37, -0.04, 36.73], [-8.84, 1.84, 36.73], [-4.59, -0.07, 35.33], [-7.44, -0.07, 35.24], [-8.97, 1.84, 33.83], [-6.22, -0.04, 33.84], [-6.0, 1.84, 33.84], [-7.47, -0.06, 32.44], [-4.62, -0.06, 32.35], [-6.12, 1.85, 31.0], [-3.38, -0.06, 30.95], [-8.87, 1.84, 30.96], [-4.58, -0.05, 29.57], [-7.48, -0.04, 29.56], [-8.94, 1.83, 27.95], [-6.27, -0.05, 28.16], [-5.92, 1.83, 28.2], [-7.57, -0.05, 26.86], [-1.86, -0.06, 46.62], [-3.28, 1.84, 45.52], [-0.65, -0.06, 45.38], [-0.18, 1.83, 45.51], [-1.77, -0.07, 43.96], [-10.26, 3.73, 43.97], [-0.42, 1.83, 42.5], [-9.07, 3.73, 42.55], [-3.14, 1.83, 42.53], [-10.29, 3.73, 41.13], [-1.74, -0.07, 41.04], [-3.28, 1.84, 39.63], [-0.52, -0.04, 39.63], [-0.3, 1.84, 39.63], [-1.74, -0.07, 38.23], [-10.29, 3.73, 38.14], [-0.43, 1.84, 36.73], [-9.07, 3.75, 36.73], [-3.15, 1.84, 36.73], [-10.29, 3.73, 35.33], [-1.74, -0.07, 35.24], [-3.28, 1.84, 33.83], [-0.52, -0.04, 33.84], [-0.3, 1.84, 33.84], [-1.75, -0.06, 32.44], [-10.31, 3.74, 32.33], [-0.44, 1.84, 30.93], [-9.1, 3.74, 30.91], [-3.14, 1.83, 30.95], [-10.3, 3.74, 29.52], [-1.81, -0.05, 29.37], [-3.26, 1.76, 28.01], [-0.54, -0.05, 28.0], [-0.32, 1.83, 28.14], [-1.61, -0.04, 26.51], [-7.56, 3.73, 46.62], [-8.97, -1.96, 45.52], [-6.35, 3.73, 45.38], [-5.88, 5.63, 45.51], [-7.47, 3.73, 43.96], [-4.56, 3.73, 43.97], [-6.11, -1.96, 42.5], [-3.38, 3.73, 42.55], [-8.84, -1.97, 42.53], [-4.59, 3.73, 41.13], [-7.44, 3.73, 41.04], [-8.97, -1.96, 39.63], [-6.22, 3.75, 39.63], [-6.0, -1.96, 39.63], [-7.44, 3.73, 38.23], [-4.59, 3.73, 38.14], [-6.13, -1.96, 36.73], [-3.37, 3.75, 36.73], [-8.84, -1.96, 36.73], [-4.59, 3.73, 35.33], [-7.44, 3.73, 35.24], [-8.97, -1.96, 33.83], [-6.22, 3.75, 33.84], [-6.0, -1.96, 33.84], [-7.45, 3.74, 32.46], [-4.59, 3.74, 32.31], [-6.12, -1.96, 31.0], [-3.31, 3.74, 30.87], [-8.86, -1.95, 30.94], [-4.56, 3.73, 29.47], [-7.52, 3.72, 29.49], [-8.93, -1.93, 27.98], [-6.21, 3.75, 28.24], [-5.96, -1.94, 28.26], [-6.98, 3.76, 26.64]], "relaxed_positions_A": [[-7.6, 1.9, 7.14], [-7.6, 0.45, 8.75], [-7.6, 3.35, 8.74], [-5.7, 3.8, 10.01], [-9.5, 3.8, 10.01], [-5.67, 1.9, 11.36], [-9.52, 1.9, 11.36], [-7.6, 1.9, 12.69], [-7.6, -1.9, 12.72], [-11.39, 3.8, 14.04], [-7.6, 3.8, 14.04], [-5.7, 3.8, 15.39], [-9.49, 3.8, 15.39], [-5.7, 1.9, 16.73], [-9.49, 1.9, 16.73], [-7.6, 1.9, 18.07], [-7.6, -1.9, 18.07], [0.0, 0.0, 19.41], [-7.6, 3.8, 19.41], [-5.69, 3.79, 20.8], [-9.48, 3.78, 20.83], [-9.46, -1.91, 22.2], [-9.45, 1.87, 22.21], [-7.55, 1.83, 23.61], [-7.55, -1.89, 23.61], [-7.02, -0.03, 24.98], [-7.82, 3.77, 24.9], [-9.91, 3.76, 25.95], [-0.0, 1.9, 7.14], [-0.0, 0.45, 8.75], [-0.0, 3.35, 8.74], [-9.5, 0.0, 10.01], [-1.9, 3.8, 10.01], [-9.47, -1.9, 11.36], [-1.93, 1.9, 11.36], [-0.0, 1.9, 12.69], [-0.0, 5.7, 12.72], [-3.8, 3.8, 14.04], [0.0, 3.8, 14.04], [-9.49, 0.0, 15.39], [-1.9, 3.8, 15.39], [-9.49, -1.9, 16.73], [-1.9, 1.9, 16.73], [0.0, 1.9, 18.07], [0.0, 5.7, 18.07], [-3.8, 3.8, 19.41], [0.0, 3.8, 19.41], [-9.49, -0.02, 20.8], [-1.89, 3.79, 20.68], [-1.81, 5.67, 21.99], [-1.82, 1.92, 22.0], [-0.04, 1.93, 23.47], [-0.05, 5.61, 23.47], [-0.32, -0.03, 24.72], [-0.07, 3.77, 24.95], [-2.14, 3.73, 26.03], [-3.8, 5.7, 7.14], [-3.8, 4.25, 8.75], [-3.8, -0.45, 8.74], [-1.9, 0.0, 10.01], [-5.7, 0.0, 10.01], [-1.88, 5.7, 11.36], [-5.72, -1.9, 11.36], [-3.8, 5.7, 12.69], [-3.8, 1.9, 12.72], [-7.6, 0.0, 14.04], [-3.8, 0.0, 14.04], [-1.9, 0.0, 15.39], [-5.7, 0.0, 15.39], [-1.9, 5.7, 16.73], [-5.7, -1.9, 16.73], [-3.8, 5.7, 18.07], [-3.8, 1.9, 18.07], [-7.6, 0.0, 19.41], [-3.8, 0.0, 19.41], [-1.88, 0.0, 20.71], [-5.71, -0.0, 20.76], [-5.74, 1.88, 22.14], [-5.74, -1.88, 22.13], [-3.69, 5.84, 23.31], [-3.71, 1.82, 23.34], [-3.42, 3.84, 24.24], [-3.11, 0.04, 24.84], [-4.95, -0.12, 26.02], [-1.93, 3.74, 46.59], [-3.35, 5.64, 45.49], [-0.72, 3.74, 45.35], [-0.25, 5.64, 45.48], [-1.84, 3.74, 43.92], [-10.33, -0.06, 43.93], [-0.49, 5.64, 42.46], [-9.14, -0.06, 42.51], [-3.21, 5.64, 42.5], [-10.36, -0.06, 41.09], [-1.81, 3.74, 41.0], [-3.35, 5.65, 39.59], [-0.59, 3.76, 39.6], [-0.37, 5.64, 39.6], [-1.81, 3.74, 38.19], [-10.36, -0.06, 38.1], [-0.5, 5.65, 36.7], [-9.14, -0.04, 36.7], [-3.22, 5.64, 36.7], [-10.36, -0.06, 35.29], [-1.81, 3.74, 35.2], [-3.35, 5.65, 33.8], [-0.59, 3.76, 33.8], [-0.37, 5.64, 33.8], [-1.81, 3.75, 32.39], [-10.37, -0.05, 32.29], [-0.5, 5.66, 30.87], [-9.07, -0.05, 30.95], [-3.2, 5.66, 30.91], [-10.39, -0.04, 29.46], [-1.88, 3.75, 29.41], [-3.32, 5.68, 28.03], [-0.31, 3.75, 28.06], [-0.42, 5.68, 28.04], [-10.55, -0.04, 26.64], [-7.63, -0.06, 46.59], [-9.04, 1.84, 45.49], [-6.42, -0.06, 45.35], [-5.95, 1.84, 45.48], [-7.54, -0.06, 43.92], [-4.63, -0.06, 43.93], [-6.18, 1.84, 42.46], [-3.45, -0.06, 42.51], [-8.91, 1.84, 42.5], [-4.66, -0.06, 41.09], [-7.51, -0.06, 41.0], [-9.04, 1.85, 39.59], [-6.29, -0.04, 39.6], [-6.07, 1.85, 39.6], [-7.51, -0.06, 38.19], [-4.66, -0.06, 38.1], [-6.2, 1.85, 36.7], [-3.44, -0.04, 36.7], [-8.91, 1.85, 36.7], [-4.66, -0.06, 35.29], [-7.51, -0.06, 35.2], [-9.04, 1.85, 33.8], [-6.29, -0.04, 33.8], [-6.07, 1.85, 33.8], [-7.55, -0.05, 32.41], [-4.69, -0.05, 32.32], [-6.18, 1.87, 30.96], [-3.45, -0.05, 30.94], [-8.95, 1.85, 30.92], [-4.64, -0.05, 29.54], [-7.55, -0.04, 29.55], [-8.99, 1.82, 27.94], [-6.32, -0.04, 28.14], [-6.02, 1.84, 28.24], [-7.62, -0.04, 26.84], [-1.93, -0.06, 46.59], [-3.35, 1.84, 45.49], [-0.72, -0.06, 45.35], [-0.25, 1.84, 45.48], [-1.84, -0.06, 43.92], [-10.33, 3.74, 43.93], [-0.49, 1.84, 42.46], [-9.14, 3.74, 42.51], [-3.21, 1.84, 42.5], [-10.36, 3.74, 41.09], [-1.81, -0.06, 41.0], [-3.35, 1.85, 39.59], [-0.59, -0.04, 39.6], [-0.37, 1.85, 39.6], [-1.81, -0.06, 38.19], [-10.36, 3.74, 38.1], [-0.5, 1.85, 36.7], [-9.14, 3.76, 36.7], [-3.22, 1.85, 36.7], [-10.36, 3.74, 35.29], [-1.81, -0.06, 35.2], [-3.35, 1.85, 33.8], [-0.59, -0.04, 33.8], [-0.37, 1.85, 33.8], [-1.83, -0.05, 32.39], [-10.39, 3.75, 32.29], [-0.5, 1.84, 30.87], [-9.18, 3.75, 30.86], [-3.2, 1.84, 30.92], [-10.39, 3.75, 29.46], [-1.87, -0.05, 29.25], [-3.34, 1.81, 28.03], [-0.61, -0.04, 27.89], [-0.41, 1.83, 28.05], [-1.68, -0.02, 26.27], [-7.63, 3.74, 46.59], [-9.04, -1.95, 45.49], [-6.42, 3.74, 45.35], [-5.95, 5.64, 45.48], [-7.54, 3.74, 43.92], [-4.63, 3.74, 43.93], [-6.18, -1.96, 42.46], [-3.45, 3.74, 42.51], [-8.91, -1.96, 42.5], [-4.66, 3.74, 41.09], [-7.51, 3.74, 41.0], [-9.04, -1.95, 39.59], [-6.29, 3.76, 39.6], [-6.07, -1.95, 39.6], [-7.51, 3.74, 38.19], [-4.66, 3.74, 38.1], [-6.2, -1.95, 36.7], [-3.44, 3.76, 36.7], [-8.91, -1.95, 36.7], [-4.66, 3.74, 35.29], [-7.51, 3.74, 35.2], [-9.04, -1.95, 33.8], [-6.29, 3.76, 33.8], [-6.07, -1.95, 33.8], [-7.52, 3.75, 32.42], [-4.64, 3.75, 32.28], [-6.18, -1.96, 30.96], [-3.35, 3.75, 30.86], [-8.95, -1.94, 30.91], [-4.62, 3.75, 29.45], [-7.61, 3.74, 29.46], [-8.98, -1.91, 27.94], [-6.27, 3.75, 28.22], [-6.03, -1.94, 28.26], [-6.97, 3.75, 26.61]], "largest_force_eV_per_A": 0.03}, "notes_on_the_results": {"warnings": ["ZnS's bare levels, and so the dipole, are those of its partly filled plane, and may be far from a real surface's. So may the line-up, where the crystals hardly bond.", "In the slab of BaTiO₃, the elements' potentials have shifted from the bulk's by amounts that differ by 0.43 eV, and their mean places its edges.", "BaTiO₃'s bare levels, and so the dipole, are those of its partly filled plane, and may be far from a real surface's. So may the line-up, where the crystals hardly bond.", "The joined cell has rearranged, moving an atom of O in BaTiO₃ by 2.7 Å, and another search could end elsewhere."]}, "run_times": ["structure search with the learned potential PET-MAD and D3 (224 atoms): 788 s on 16 vCPUs (AMD EPYC).", "r²SCAN+rVV10 potentials and edges of a bulk crystal in our DFT code, 2 runs (2 to 5 atoms): 4 to 17 s each on 16 vCPUs (AMD EPYC, Intel Xeon).", "HSE06 band edges of a bulk crystal in our DFT code, 2 runs (2 to 5 atoms): 9 to 19 s each on 16 vCPUs (Intel Xeon).", "r²SCAN+rVV10 relaxation of a slab in our DFT code, 5 runs (84 to 224 atoms): 45 to 1,206 s each on 16 vCPUs (AMD EPYC).", "r²SCAN+rVV10 single point of a slab in our DFT code, 5 runs (84 to 224 atoms): 51 to 531 s each on 16 vCPUs (AMD EPYC)."]}